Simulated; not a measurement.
{"series": "Thermal ALD from Mo(C6H6)2 and SiH4 and then H2", "what_changes": "the film or its face", "about": "These values are gathered from the members' own records, and the series may have further members that aren't given here. A pair of members is compared in the methods that have both. The methods disagree on it if two put it in opposite orders, each by more than any stated margin, and it's otherwise too close to tell if one is within that margin. Signs are counted likewise. A percentage is null where the mean size is within the margin. Agreement between methods doesn't show that they're right.", "quantities": [{"quantity": "the lowest temperature at which the film grows, limited or not, in K", "methods_and_checks": ["Our own mean-field simulations of thermal ALD on one face of the film, every 25 °C from 50 to 650 °C, with rate constants from plane-wave DFT: rev-vdW-DF2's structures and vibrations, and each functional's single points. Doses are 10 Pa of the precursor for 2 s and 100 Pa of each co-reactant for 10 s. optB88-vdW is close kin to rev-vdW-DF2, and RPBE has no dispersion, which can give a molecule a false barrier to landing. The model has only the film's own surface and buries free carbon only where a quantity says so, so it can miss the decomposition that ends a real window. It assumes that by-products never return, so that an uphill cycle can run, that a dose of Si or B limits itself, and that just one layer of a compound film can react in a cycle, and mixes freely. It also assumes that H and a co-reactant's own species don't crowd the precursor's, though in DFT's layers they do. Many windows rest on that, so a note gives rev-vdW-DF2's value with shared crowding where it differs. Each cycle has its own list of steps, whose choice can change a carbon-bearing precursor's growth hundreds of times, and decide whether there is any. A full layer can jam, since a step's products need their whole size in it, which can give a false lack of growth. Growth can be very sensitive to those sizes: making one residue 7% smaller cut one cycle's a hundredfold, and giving fragments that differ only in H their own sizes, in place of one, moved some onsets by over 200 K, in several functionals alike. Growth counts as the film's where it's near its composition, the precursor doesn't go on depositing with its residues, and no one foreign solid stays favoured, with over one atom a nm² of its foreign elements on the face, through all the doses (in unlimited growth, the precursor's) of the last cycle, or of most of the last ones where they swing. One usually is after some dose, so a real film may be impure. Growth doesn't count as self-limited where a longer dose of the precursor, or of a co-reactant with Al or Zn, was found to raise the deposit steeply, to several layers. All four functionals put every checked deposition from a halide, a carbonyl or RuO4 too far uphill, by about half of its enthalpy's mean size, so a lack of growth, or etching, may be false even where they agree. This model missed our pass mark against published processes (70% of each outcome right, and temperatures within 50 K, better than guessing their median and 75% in order). So did an earlier version, whose cases guided its changes. It ran at its own doses, on flat faces, and is fitted to no case, but wasn't built blind to any. Growth counted, self-limited or not, at any temperature that the paper tried, unless one foreign solid stayed favoured. The figures are rev-vdW-DF2's. Its new cases are too few for a pass. Of 6 processes that grew the metal, it grew it in 3, but all of those are just old cases with one more dose. In 6 that grew an oxide or a nitride, it grew no metal, but nothing else either. For 7 precursors, its temperatures of decomposition were a mean 219 K from the published ones (42% of the absolute temperature; +162 K with its sign), or 120 K (23%; +40 K) if their carbon can become graphite, against 85 K for guessing their median. Many of the published ones are only upper bounds, and one is disputed. On the old cases, which are no test of the changes, it grew the metal in 19 of the 24 that did (RPBE in 4, and rev-vdW-DF2 in 2 if every adsorbate crowds every other), and wrongly in 3 of the 11 that didn't. It was off by 78 K (16%; +58 K) in 18 lowest reported temperatures of growth, against 47 K for guessing, and by 267 K (50%; +255 K) in 8 of decomposition, or 126 K (24%; +37 K) with graphite, against 86 K. Temperatures outside 50 to 650 °C count as those ends, and without graphite 9 of the 15 precursors didn't decompose below 650 °C. Most of the processes that grew the metal burn the ligands of Ru, Rh or Ir, and none confirms the model's growth from a chloride, or of a silicide or an aluminide. The model also missed our pass mark on published processes for Co, Cu, Ni, Pt, W and four nitrides, with no silicide or aluminide among them. They were listed beforehand, but the model was then changed after runs on closely related cycles, and a few weren't calculated. In rev-vdW-DF2 it grew the metal in 13 of 15 that did (7 if every adsorbate crowds every other, and 4 in RPBE), though two of those were only a Cu precursor's own decomposition. The count stayed at 13 until more of nitrogen's steps were added, which made it 14, but that came after these results had been seen, so the gain is no test. It grew the metal in just 2 of 12 more that had been set aside as poorer tests. It grew a conducting nitride in 2 of 10 that did, and only from 450 °C. Of 28 that gave an oxide, another nitride or nothing, it wrongly grew the conductor in 11 (4 with that crowding), and nothing in 14. With O₂ or O₃ as the only co-reactant, all 12 processes of Co, Cu, Ni and W really gave oxides, but it gave the metal in 7. It was off by a mean 122 K (23% of the absolute temperature; +89 K with its sign) in 11 lowest reported temperatures of growth, most of all on the nitrides, against 79 K for guessing their median. In 11 temperatures of decomposition, many only bounds and none on Cu or Ni, it was off by 264 K (51%; +264 K), or 135 K (26%; +84 K) with graphite, against 66 K. Those figures count as 650 °C the 2 that didn't grow below that, and the 7 that didn't decompose (1 with graphite)."], "members": [{"member": "Mo₃Si(110)", "note": "None up to 923 K in rev-vdW-DF2, r²SCAN+rVV10, optB88-vdW and RPBE. The precursor's carbon has no sink in the model's main runs, so any that stays shuts the face, and limits the growth by assumption. A lack of deposition by the precursor alone, or a window's upper end, is therefore no sign that it's stable. In the other limit, if its carbon can also become graphite with no barrier, which may be too easy, the precursor alone first goes on depositing at 300 °C in rev-vdW-DF2. Only bare C atoms and chains become graphite, so any other fragments can jam the face, and delay that by over 100 K. "}, {"member": "Mo₅Si₃(110)", "note": "None up to 923 K in rev-vdW-DF2, r²SCAN+rVV10, optB88-vdW and RPBE. The precursor's carbon has no sink in the model's main runs, so any that stays shuts the face, and limits the growth by assumption. A lack of deposition by the precursor alone, or a window's upper end, is therefore no sign that it's stable. In the other limit, if its carbon can also become graphite with no barrier, which may be too easy, the precursor alone first goes on depositing at 500 °C in rev-vdW-DF2. Only bare C atoms and chains become graphite, so any other fragments can jam the face, and delay that by over 100 K. "}, {"member": "hexagonal MoSi₂(10-11)", "note": "None up to 923 K in RPBE. With shared crowding, none. The cycles already deposit from 723 K in rev-vdW-DF2 (solid SiC), 698 K in r²SCAN+rVV10 (solid SiC) and 723 K in optB88-vdW (solid SiC), and only the favouring of that solid keeps this from counting. How much of it would form wasn't calculated. The precursor's carbon has no sink in the model's main runs, so any that stays shuts the face, and limits the growth by assumption. A lack of deposition by the precursor alone, or a window's upper end, is therefore no sign that it's stable. In the other limit, if its carbon can also become graphite with no barrier, which may be too easy, the precursor alone first goes on depositing at 525 °C in rev-vdW-DF2. Only bare C atoms and chains become graphite, so any other fragments can jam the face, and delay that by over 100 K. ", "rev-vdW-DF2": 873.0, "r²SCAN+rVV10": 898.0, "optB88-vdW": 898.0}, {"member": "tetragonal MoSi₂(110)", "note": "None up to 923 K in optB88-vdW and RPBE. The cycles already deposit from 448 K in rev-vdW-DF2 (solid SiC), 498 K in r²SCAN+rVV10 (solid SiC) and 523 K in optB88-vdW (solid SiC), and only the favouring of that solid keeps this from counting. How much of it would form wasn't calculated. At 300 °C rev-vdW-DF2 favours solid C after Mo(C6H6)2, by 1.34 eV an atom; and C after SiH4, by 1.16 eV an atom. The model keeps such atoms on top, for another dose to remove, so a real film may be less pure, or that solid. The precursor's carbon has no sink in the model's main runs, so any that stays shuts the face, and limits the growth by assumption. A lack of deposition by the precursor alone, or a window's upper end, is therefore no sign that it's stable. In the other limit, if its carbon can also become graphite with no barrier, which may be too easy, the precursor alone first goes on depositing at 475 °C in rev-vdW-DF2. Only bare C atoms and chains become graphite, so any other fragments can jam the face, and delay that by over 100 K. ", "rev-vdW-DF2": 548.0, "r²SCAN+rVV10": 523.0}, {"member": "tetragonal MoSi₂(112)", "note": "None up to 923 K in RPBE. With shared crowding, none. The cycles already deposit from 573 K in rev-vdW-DF2 (solid SiC), 598 K in r²SCAN+rVV10 (solid SiC) and 573 K in optB88-vdW (solid SiC), and only the favouring of that solid keeps this from counting. How much of it would form wasn't calculated. At 400 °C rev-vdW-DF2 favours solid C after Mo(C6H6)2, by 0.57 eV an atom. The model keeps such atoms on top, for another dose to remove, so a real film may be less pure, or that solid. Any metal from the precursor by itself grows at this compound face's rates, though it would soon cover the face, so such growth may be false. The precursor's carbon has no sink in the model's main runs, so any that stays shuts the face, and limits the growth by assumption. A lack of deposition by the precursor alone, or a window's upper end, is therefore no sign that it's stable. In the other limit, if its carbon can also become graphite with no barrier, which may be too easy, the precursor alone still stops up to 650 °C in rev-vdW-DF2. Other residues, or fragments that don't reach bare C, can still shut the face, so that is no sign of stability either. Near or below the simulated amounts of Si*, DFT's layers rebuild the face or react, so their saturation is unsure, and a real face may go on reacting.", "rev-vdW-DF2": 648.0, "r²SCAN+rVV10": 673.0, "optB88-vdW": 648.0}], "agreement": {"margin": 25.0, "all methods": {"on_each_member's_sign": {"agree": 3, "disagree": 0}, "on_each_pair's_order": {"agree": 3, "disagree": 0}}, "r²SCAN+rVV10 against rev-vdW-DF2": {"on_each_member's_sign": {"agree": 3, "disagree": 0}, "on_each_pair's_order": {"agree": 3, "disagree": 0}, "mean_difference": 8.33, "mean_absolute_difference_as_percent_of_the_mean_size": 3.6, "mean_absolute_difference_in_changes_between_members_as_percent_of_their_mean_size": 15.4}, "optB88-vdW against rev-vdW-DF2": {"on_each_member's_sign": {"agree": 2, "disagree": 0}, "on_each_pair's_order": {"agree": 1, "disagree": 0}, "mean_difference": 12.5, "mean_absolute_difference_as_percent_of_the_mean_size": 1.6, "mean_absolute_difference_in_changes_between_members_as_percent_of_their_mean_size": 11.1}}}, {"quantity": "the lowest temperature at which one dose of the precursor by itself leaves a C atom a nm² in broken ligands, in K", "methods_and_checks": ["Our own mean-field simulations of thermal ALD on one face of the film, every 25 °C from 50 to 650 °C, with rate constants from plane-wave DFT: rev-vdW-DF2's structures and vibrations, and each functional's single points. Doses are 10 Pa of the precursor for 2 s and 100 Pa of each co-reactant for 10 s. optB88-vdW is close kin to rev-vdW-DF2, and RPBE has no dispersion, which can give a molecule a false barrier to landing. The model has only the film's own surface and buries free carbon only where a quantity says so, so it can miss the decomposition that ends a real window. It assumes that by-products never return, so that an uphill cycle can run, that a dose of Si or B limits itself, and that just one layer of a compound film can react in a cycle, and mixes freely. It also assumes that H and a co-reactant's own species don't crowd the precursor's, though in DFT's layers they do. Many windows rest on that, so a note gives rev-vdW-DF2's value with shared crowding where it differs. Each cycle has its own list of steps, whose choice can change a carbon-bearing precursor's growth hundreds of times, and decide whether there is any. A full layer can jam, since a step's products need their whole size in it, which can give a false lack of growth. Growth can be very sensitive to those sizes: making one residue 7% smaller cut one cycle's a hundredfold, and giving fragments that differ only in H their own sizes, in place of one, moved some onsets by over 200 K, in several functionals alike. Growth counts as the film's where it's near its composition, the precursor doesn't go on depositing with its residues, and no one foreign solid stays favoured, with over one atom a nm² of its foreign elements on the face, through all the doses (in unlimited growth, the precursor's) of the last cycle, or of most of the last ones where they swing. One usually is after some dose, so a real film may be impure. Growth doesn't count as self-limited where a longer dose of the precursor, or of a co-reactant with Al or Zn, was found to raise the deposit steeply, to several layers. All four functionals put every checked deposition from a halide, a carbonyl or RuO4 too far uphill, by about half of its enthalpy's mean size, so a lack of growth, or etching, may be false even where they agree. This model missed our pass mark against published processes (70% of each outcome right, and temperatures within 50 K, better than guessing their median and 75% in order). So did an earlier version, whose cases guided its changes. It ran at its own doses, on flat faces, and is fitted to no case, but wasn't built blind to any. Growth counted, self-limited or not, at any temperature that the paper tried, unless one foreign solid stayed favoured. The figures are rev-vdW-DF2's. Its new cases are too few for a pass. Of 6 processes that grew the metal, it grew it in 3, but all of those are just old cases with one more dose. In 6 that grew an oxide or a nitride, it grew no metal, but nothing else either. For 7 precursors, its temperatures of decomposition were a mean 219 K from the published ones (42% of the absolute temperature; +162 K with its sign), or 120 K (23%; +40 K) if their carbon can become graphite, against 85 K for guessing their median. Many of the published ones are only upper bounds, and one is disputed. On the old cases, which are no test of the changes, it grew the metal in 19 of the 24 that did (RPBE in 4, and rev-vdW-DF2 in 2 if every adsorbate crowds every other), and wrongly in 3 of the 11 that didn't. It was off by 78 K (16%; +58 K) in 18 lowest reported temperatures of growth, against 47 K for guessing, and by 267 K (50%; +255 K) in 8 of decomposition, or 126 K (24%; +37 K) with graphite, against 86 K. Temperatures outside 50 to 650 °C count as those ends, and without graphite 9 of the 15 precursors didn't decompose below 650 °C. Most of the processes that grew the metal burn the ligands of Ru, Rh or Ir, and none confirms the model's growth from a chloride, or of a silicide or an aluminide. The model also missed our pass mark on published processes for Co, Cu, Ni, Pt, W and four nitrides, with no silicide or aluminide among them. They were listed beforehand, but the model was then changed after runs on closely related cycles, and a few weren't calculated. In rev-vdW-DF2 it grew the metal in 13 of 15 that did (7 if every adsorbate crowds every other, and 4 in RPBE), though two of those were only a Cu precursor's own decomposition. The count stayed at 13 until more of nitrogen's steps were added, which made it 14, but that came after these results had been seen, so the gain is no test. It grew the metal in just 2 of 12 more that had been set aside as poorer tests. It grew a conducting nitride in 2 of 10 that did, and only from 450 °C. Of 28 that gave an oxide, another nitride or nothing, it wrongly grew the conductor in 11 (4 with that crowding), and nothing in 14. With O₂ or O₃ as the only co-reactant, all 12 processes of Co, Cu, Ni and W really gave oxides, but it gave the metal in 7. It was off by a mean 122 K (23% of the absolute temperature; +89 K with its sign) in 11 lowest reported temperatures of growth, most of all on the nitrides, against 79 K for guessing their median. In 11 temperatures of decomposition, many only bounds and none on Cu or Ni, it was off by 264 K (51%; +264 K), or 135 K (26%; +84 K) with graphite, against 66 K. Those figures count as 650 °C the 2 that didn't grow below that, and the 7 that didn't decompose (1 with graphite)."], "members": [{"member": "Mo₃Si(110)", "note": "None up to 923 K in RPBE. Perhaps lower in rev-vdW-DF2, r²SCAN+rVV10 and optB88-vdW. The precursor's carbon has no sink in the model's main runs, so any that stays shuts the face, and limits the growth by assumption. A lack of deposition by the precursor alone, or a window's upper end, is therefore no sign that it's stable. In the other limit, if its carbon can also become graphite with no barrier, which may be too easy, the precursor alone first goes on depositing at 300 °C in rev-vdW-DF2. Only bare C atoms and chains become graphite, so any other fragments can jam the face, and delay that by over 100 K.", "rev-vdW-DF2": 323.0, "r²SCAN+rVV10": 323.0, "optB88-vdW": 323.0}, {"member": "Mo₅Si₃(110)", "note": "None up to 923 K in RPBE. Perhaps lower in rev-vdW-DF2, r²SCAN+rVV10 and optB88-vdW. The precursor's carbon has no sink in the model's main runs, so any that stays shuts the face, and limits the growth by assumption. A lack of deposition by the precursor alone, or a window's upper end, is therefore no sign that it's stable. In the other limit, if its carbon can also become graphite with no barrier, which may be too easy, the precursor alone first goes on depositing at 500 °C in rev-vdW-DF2. Only bare C atoms and chains become graphite, so any other fragments can jam the face, and delay that by over 100 K.", "rev-vdW-DF2": 323.0, "r²SCAN+rVV10": 323.0, "optB88-vdW": 323.0}, {"member": "hexagonal MoSi₂(10-11)", "note": "None up to 923 K in RPBE. The precursor's carbon has no sink in the model's main runs, so any that stays shuts the face, and limits the growth by assumption. A lack of deposition by the precursor alone, or a window's upper end, is therefore no sign that it's stable. In the other limit, if its carbon can also become graphite with no barrier, which may be too easy, the precursor alone first goes on depositing at 525 °C in rev-vdW-DF2. Only bare C atoms and chains become graphite, so any other fragments can jam the face, and delay that by over 100 K.", "rev-vdW-DF2": 373.0, "r²SCAN+rVV10": 423.0, "optB88-vdW": 598.0}, {"member": "tetragonal MoSi₂(110)", "note": "None up to 923 K in RPBE. Perhaps lower in rev-vdW-DF2, r²SCAN+rVV10 and optB88-vdW. The precursor's carbon has no sink in the model's main runs, so any that stays shuts the face, and limits the growth by assumption. A lack of deposition by the precursor alone, or a window's upper end, is therefore no sign that it's stable. In the other limit, if its carbon can also become graphite with no barrier, which may be too easy, the precursor alone first goes on depositing at 475 °C in rev-vdW-DF2. Only bare C atoms and chains become graphite, so any other fragments can jam the face, and delay that by over 100 K.", "rev-vdW-DF2": 323.0, "r²SCAN+rVV10": 323.0, "optB88-vdW": 323.0}, {"member": "tetragonal MoSi₂(112)", "note": "None up to 923 K in RPBE. Perhaps lower in rev-vdW-DF2, r²SCAN+rVV10 and optB88-vdW. Any metal from the precursor by itself grows at this compound face's rates, though it would soon cover the face, so such growth may be false. The precursor's carbon has no sink in the model's main runs, so any that stays shuts the face, and limits the growth by assumption. A lack of deposition by the precursor alone, or a window's upper end, is therefore no sign that it's stable. In the other limit, if its carbon can also become graphite with no barrier, which may be too easy, the precursor alone still stops up to 650 °C in rev-vdW-DF2. Other residues, or fragments that don't reach bare C, can still shut the face, so that is no sign of stability either.", "rev-vdW-DF2": 323.0, "r²SCAN+rVV10": 323.0, "optB88-vdW": 323.0}], "agreement": {"margin": 25.0, "all methods": {"on_each_member's_sign": {"agree": 5, "disagree": 0}, "on_each_pair's_order": {"agree": 4, "disagree": 0, "too_close_to_tell": 6}}, "r²SCAN+rVV10 against rev-vdW-DF2": {"on_each_member's_sign": {"agree": 5, "disagree": 0}, "on_each_pair's_order": {"agree": 4, "disagree": 0, "too_close_to_tell": 6}, "mean_difference": 10.0, "mean_absolute_difference_as_percent_of_the_mean_size": 3.0, "mean_absolute_difference_in_changes_between_members_as_percent_of_their_mean_size": null}, "optB88-vdW against rev-vdW-DF2": {"on_each_member's_sign": {"agree": 5, "disagree": 0}, "on_each_pair's_order": {"agree": 4, "disagree": 0, "too_close_to_tell": 6}, "mean_difference": 45.0, "mean_absolute_difference_as_percent_of_the_mean_size": 13.5, "mean_absolute_difference_in_changes_between_members_as_percent_of_their_mean_size": null}}}, {"quantity": "the lowest temperature at which the precursor by itself goes on depositing if its carbon can also become graphite with no barrier, in K", "methods_and_checks": ["Our own mean-field simulations of thermal ALD on one face of the film, every 25 °C from 50 to 650 °C, with rate constants from plane-wave DFT: rev-vdW-DF2's structures and vibrations, and each functional's single points. Doses are 10 Pa of the precursor for 2 s and 100 Pa of each co-reactant for 10 s. optB88-vdW is close kin to rev-vdW-DF2, and RPBE has no dispersion, which can give a molecule a false barrier to landing. The model has only the film's own surface and buries free carbon only where a quantity says so, so it can miss the decomposition that ends a real window. It assumes that by-products never return, so that an uphill cycle can run, that a dose of Si or B limits itself, and that just one layer of a compound film can react in a cycle, and mixes freely. It also assumes that H and a co-reactant's own species don't crowd the precursor's, though in DFT's layers they do. Many windows rest on that, so a note gives rev-vdW-DF2's value with shared crowding where it differs. Each cycle has its own list of steps, whose choice can change a carbon-bearing precursor's growth hundreds of times, and decide whether there is any. A full layer can jam, since a step's products need their whole size in it, which can give a false lack of growth. Growth can be very sensitive to those sizes: making one residue 7% smaller cut one cycle's a hundredfold, and giving fragments that differ only in H their own sizes, in place of one, moved some onsets by over 200 K, in several functionals alike. Growth counts as the film's where it's near its composition, the precursor doesn't go on depositing with its residues, and no one foreign solid stays favoured, with over one atom a nm² of its foreign elements on the face, through all the doses (in unlimited growth, the precursor's) of the last cycle, or of most of the last ones where they swing. One usually is after some dose, so a real film may be impure. Growth doesn't count as self-limited where a longer dose of the precursor, or of a co-reactant with Al or Zn, was found to raise the deposit steeply, to several layers. All four functionals put every checked deposition from a halide, a carbonyl or RuO4 too far uphill, by about half of its enthalpy's mean size, so a lack of growth, or etching, may be false even where they agree. This model missed our pass mark against published processes (70% of each outcome right, and temperatures within 50 K, better than guessing their median and 75% in order). So did an earlier version, whose cases guided its changes. It ran at its own doses, on flat faces, and is fitted to no case, but wasn't built blind to any. Growth counted, self-limited or not, at any temperature that the paper tried, unless one foreign solid stayed favoured. The figures are rev-vdW-DF2's. Its new cases are too few for a pass. Of 6 processes that grew the metal, it grew it in 3, but all of those are just old cases with one more dose. In 6 that grew an oxide or a nitride, it grew no metal, but nothing else either. For 7 precursors, its temperatures of decomposition were a mean 219 K from the published ones (42% of the absolute temperature; +162 K with its sign), or 120 K (23%; +40 K) if their carbon can become graphite, against 85 K for guessing their median. Many of the published ones are only upper bounds, and one is disputed. On the old cases, which are no test of the changes, it grew the metal in 19 of the 24 that did (RPBE in 4, and rev-vdW-DF2 in 2 if every adsorbate crowds every other), and wrongly in 3 of the 11 that didn't. It was off by 78 K (16%; +58 K) in 18 lowest reported temperatures of growth, against 47 K for guessing, and by 267 K (50%; +255 K) in 8 of decomposition, or 126 K (24%; +37 K) with graphite, against 86 K. Temperatures outside 50 to 650 °C count as those ends, and without graphite 9 of the 15 precursors didn't decompose below 650 °C. Most of the processes that grew the metal burn the ligands of Ru, Rh or Ir, and none confirms the model's growth from a chloride, or of a silicide or an aluminide. The model also missed our pass mark on published processes for Co, Cu, Ni, Pt, W and four nitrides, with no silicide or aluminide among them. They were listed beforehand, but the model was then changed after runs on closely related cycles, and a few weren't calculated. In rev-vdW-DF2 it grew the metal in 13 of 15 that did (7 if every adsorbate crowds every other, and 4 in RPBE), though two of those were only a Cu precursor's own decomposition. The count stayed at 13 until more of nitrogen's steps were added, which made it 14, but that came after these results had been seen, so the gain is no test. It grew the metal in just 2 of 12 more that had been set aside as poorer tests. It grew a conducting nitride in 2 of 10 that did, and only from 450 °C. Of 28 that gave an oxide, another nitride or nothing, it wrongly grew the conductor in 11 (4 with that crowding), and nothing in 14. With O₂ or O₃ as the only co-reactant, all 12 processes of Co, Cu, Ni and W really gave oxides, but it gave the metal in 7. It was off by a mean 122 K (23% of the absolute temperature; +89 K with its sign) in 11 lowest reported temperatures of growth, most of all on the nitrides, against 79 K for guessing their median. In 11 temperatures of decomposition, many only bounds and none on Cu or Ni, it was off by 264 K (51%; +264 K), or 135 K (26%; +84 K) with graphite, against 66 K. Those figures count as 650 °C the 2 that didn't grow below that, and the 7 that didn't decompose (1 with graphite)."], "members": [{"member": "Mo₃Si(110)", "note": "No temperature can be given in RPBE. The precursor's carbon has no sink in the model's main runs, so any that stays shuts the face, and limits the growth by assumption. A lack of deposition by the precursor alone, or a window's upper end, is therefore no sign that it's stable. In the other limit, if its carbon can also become graphite with no barrier, which may be too easy, the precursor alone first goes on depositing at 300 °C in rev-vdW-DF2. Only bare C atoms and chains become graphite, so any other fragments can jam the face, and delay that by over 100 K.", "rev-vdW-DF2": 573.0, "r²SCAN+rVV10": 598.0, "optB88-vdW": 598.0}, {"member": "Mo₅Si₃(110)", "note": "No temperature can be given in RPBE. The precursor's carbon has no sink in the model's main runs, so any that stays shuts the face, and limits the growth by assumption. A lack of deposition by the precursor alone, or a window's upper end, is therefore no sign that it's stable. In the other limit, if its carbon can also become graphite with no barrier, which may be too easy, the precursor alone first goes on depositing at 500 °C in rev-vdW-DF2. Only bare C atoms and chains become graphite, so any other fragments can jam the face, and delay that by over 100 K.", "rev-vdW-DF2": 773.0, "r²SCAN+rVV10": 823.0, "optB88-vdW": 773.0}, {"member": "hexagonal MoSi₂(10-11)", "note": "No temperature can be given in RPBE. The precursor's carbon has no sink in the model's main runs, so any that stays shuts the face, and limits the growth by assumption. A lack of deposition by the precursor alone, or a window's upper end, is therefore no sign that it's stable. In the other limit, if its carbon can also become graphite with no barrier, which may be too easy, the precursor alone first goes on depositing at 525 °C in rev-vdW-DF2. Only bare C atoms and chains become graphite, so any other fragments can jam the face, and delay that by over 100 K.", "rev-vdW-DF2": 798.0, "r²SCAN+rVV10": 848.0, "optB88-vdW": 823.0}, {"member": "tetragonal MoSi₂(110)", "note": "No temperature can be given in RPBE. With shared crowding, 723 K. The precursor's carbon has no sink in the model's main runs, so any that stays shuts the face, and limits the growth by assumption. A lack of deposition by the precursor alone, or a window's upper end, is therefore no sign that it's stable. In the other limit, if its carbon can also become graphite with no barrier, which may be too easy, the precursor alone first goes on depositing at 475 °C in rev-vdW-DF2. Only bare C atoms and chains become graphite, so any other fragments can jam the face, and delay that by over 100 K.", "rev-vdW-DF2": 748.0, "r²SCAN+rVV10": 823.0, "optB88-vdW": 748.0}, {"member": "tetragonal MoSi₂(112)", "note": "No temperature can be given in rev-vdW-DF2, r²SCAN+rVV10 and RPBE. With shared crowding, 923 K. Any metal from the precursor by itself grows at this compound face's rates, though it would soon cover the face, so such growth may be false. The precursor's carbon has no sink in the model's main runs, so any that stays shuts the face, and limits the growth by assumption. A lack of deposition by the precursor alone, or a window's upper end, is therefore no sign that it's stable. In the other limit, if its carbon can also become graphite with no barrier, which may be too easy, the precursor alone still stops up to 650 °C in rev-vdW-DF2. Other residues, or fragments that don't reach bare C, can still shut the face, so that is no sign of stability either.", "optB88-vdW": 923.0}], "agreement": {"margin": 25.0, "all methods": {"on_each_member's_sign": {"agree": 4, "disagree": 0}, "on_each_pair's_order": {"agree": 3, "disagree": 0, "too_close_to_tell": 3}}, "rev-vdW-DF2 against optB88-vdW": {"on_each_member's_sign": {"agree": 4, "disagree": 0}, "on_each_pair's_order": {"agree": 4, "disagree": 0, "too_close_to_tell": 2}, "mean_difference": -12.5, "mean_absolute_difference_as_percent_of_the_mean_size": 1.7, "mean_absolute_difference_in_changes_between_members_as_percent_of_their_mean_size": 14.3}, "r²SCAN+rVV10 against optB88-vdW": {"on_each_member's_sign": {"agree": 4, "disagree": 0}, "on_each_pair's_order": {"agree": 3, "disagree": 0, "too_close_to_tell": 3}, "mean_difference": 37.5, "mean_absolute_difference_as_percent_of_the_mean_size": 5.1, "mean_absolute_difference_in_changes_between_members_as_percent_of_their_mean_size": 35.7}}}, {"quantity": "the width of the film's window of self-limited growth up to 400 °C, in K (25 for each temperature in it)", "methods_and_checks": ["Our own mean-field simulations of thermal ALD on one face of the film, every 25 °C from 50 to 650 °C, with rate constants from plane-wave DFT: rev-vdW-DF2's structures and vibrations, and each functional's single points. Doses are 10 Pa of the precursor for 2 s and 100 Pa of each co-reactant for 10 s. optB88-vdW is close kin to rev-vdW-DF2, and RPBE has no dispersion, which can give a molecule a false barrier to landing. The model has only the film's own surface and buries free carbon only where a quantity says so, so it can miss the decomposition that ends a real window. It assumes that by-products never return, so that an uphill cycle can run, that a dose of Si or B limits itself, and that just one layer of a compound film can react in a cycle, and mixes freely. It also assumes that H and a co-reactant's own species don't crowd the precursor's, though in DFT's layers they do. Many windows rest on that, so a note gives rev-vdW-DF2's value with shared crowding where it differs. Each cycle has its own list of steps, whose choice can change a carbon-bearing precursor's growth hundreds of times, and decide whether there is any. A full layer can jam, since a step's products need their whole size in it, which can give a false lack of growth. Growth can be very sensitive to those sizes: making one residue 7% smaller cut one cycle's a hundredfold, and giving fragments that differ only in H their own sizes, in place of one, moved some onsets by over 200 K, in several functionals alike. Growth counts as the film's where it's near its composition, the precursor doesn't go on depositing with its residues, and no one foreign solid stays favoured, with over one atom a nm² of its foreign elements on the face, through all the doses (in unlimited growth, the precursor's) of the last cycle, or of most of the last ones where they swing. One usually is after some dose, so a real film may be impure. Growth doesn't count as self-limited where a longer dose of the precursor, or of a co-reactant with Al or Zn, was found to raise the deposit steeply, to several layers. All four functionals put every checked deposition from a halide, a carbonyl or RuO4 too far uphill, by about half of its enthalpy's mean size, so a lack of growth, or etching, may be false even where they agree. This model missed our pass mark against published processes (70% of each outcome right, and temperatures within 50 K, better than guessing their median and 75% in order). So did an earlier version, whose cases guided its changes. It ran at its own doses, on flat faces, and is fitted to no case, but wasn't built blind to any. Growth counted, self-limited or not, at any temperature that the paper tried, unless one foreign solid stayed favoured. The figures are rev-vdW-DF2's. Its new cases are too few for a pass. Of 6 processes that grew the metal, it grew it in 3, but all of those are just old cases with one more dose. In 6 that grew an oxide or a nitride, it grew no metal, but nothing else either. For 7 precursors, its temperatures of decomposition were a mean 219 K from the published ones (42% of the absolute temperature; +162 K with its sign), or 120 K (23%; +40 K) if their carbon can become graphite, against 85 K for guessing their median. Many of the published ones are only upper bounds, and one is disputed. On the old cases, which are no test of the changes, it grew the metal in 19 of the 24 that did (RPBE in 4, and rev-vdW-DF2 in 2 if every adsorbate crowds every other), and wrongly in 3 of the 11 that didn't. It was off by 78 K (16%; +58 K) in 18 lowest reported temperatures of growth, against 47 K for guessing, and by 267 K (50%; +255 K) in 8 of decomposition, or 126 K (24%; +37 K) with graphite, against 86 K. Temperatures outside 50 to 650 °C count as those ends, and without graphite 9 of the 15 precursors didn't decompose below 650 °C. Most of the processes that grew the metal burn the ligands of Ru, Rh or Ir, and none confirms the model's growth from a chloride, or of a silicide or an aluminide. The model also missed our pass mark on published processes for Co, Cu, Ni, Pt, W and four nitrides, with no silicide or aluminide among them. They were listed beforehand, but the model was then changed after runs on closely related cycles, and a few weren't calculated. In rev-vdW-DF2 it grew the metal in 13 of 15 that did (7 if every adsorbate crowds every other, and 4 in RPBE), though two of those were only a Cu precursor's own decomposition. The count stayed at 13 until more of nitrogen's steps were added, which made it 14, but that came after these results had been seen, so the gain is no test. It grew the metal in just 2 of 12 more that had been set aside as poorer tests. It grew a conducting nitride in 2 of 10 that did, and only from 450 °C. Of 28 that gave an oxide, another nitride or nothing, it wrongly grew the conductor in 11 (4 with that crowding), and nothing in 14. With O₂ or O₃ as the only co-reactant, all 12 processes of Co, Cu, Ni and W really gave oxides, but it gave the metal in 7. It was off by a mean 122 K (23% of the absolute temperature; +89 K with its sign) in 11 lowest reported temperatures of growth, most of all on the nitrides, against 79 K for guessing their median. In 11 temperatures of decomposition, many only bounds and none on Cu or Ni, it was off by 264 K (51%; +264 K), or 135 K (26%; +84 K) with graphite, against 66 K. Those figures count as 650 °C the 2 that didn't grow below that, and the 7 that didn't decompose (1 with graphite)."], "members": [{"member": "Mo₃Si(110)", "note": "The precursor's carbon has no sink in the model's main runs, so any that stays shuts the face, and limits the growth by assumption. A lack of deposition by the precursor alone, or a window's upper end, is therefore no sign that it's stable. In the other limit, if its carbon can also become graphite with no barrier, which may be too easy, the precursor alone first goes on depositing at 300 °C in rev-vdW-DF2. Only bare C atoms and chains become graphite, so any other fragments can jam the face, and delay that by over 100 K. ", "rev-vdW-DF2": 0.0, "r²SCAN+rVV10": 0.0, "optB88-vdW": 0.0, "RPBE": 0.0}, {"member": "Mo₅Si₃(110)", "note": "The precursor's carbon has no sink in the model's main runs, so any that stays shuts the face, and limits the growth by assumption. A lack of deposition by the precursor alone, or a window's upper end, is therefore no sign that it's stable. In the other limit, if its carbon can also become graphite with no barrier, which may be too easy, the precursor alone first goes on depositing at 500 °C in rev-vdW-DF2. Only bare C atoms and chains become graphite, so any other fragments can jam the face, and delay that by over 100 K. ", "rev-vdW-DF2": 0.0, "r²SCAN+rVV10": 0.0, "optB88-vdW": 0.0, "RPBE": 0.0}, {"member": "hexagonal MoSi₂(10-11)", "note": "The precursor's carbon has no sink in the model's main runs, so any that stays shuts the face, and limits the growth by assumption. A lack of deposition by the precursor alone, or a window's upper end, is therefore no sign that it's stable. In the other limit, if its carbon can also become graphite with no barrier, which may be too easy, the precursor alone first goes on depositing at 525 °C in rev-vdW-DF2. Only bare C atoms and chains become graphite, so any other fragments can jam the face, and delay that by over 100 K. ", "rev-vdW-DF2": 0.0, "r²SCAN+rVV10": 0.0, "optB88-vdW": 0.0, "RPBE": 0.0}, {"member": "tetragonal MoSi₂(110)", "note": "At 300 °C rev-vdW-DF2 favours solid C after Mo(C6H6)2, by 1.34 eV an atom; and C after SiH4, by 1.16 eV an atom. The model keeps such atoms on top, for another dose to remove, so a real film may be less pure, or that solid. The precursor's carbon has no sink in the model's main runs, so any that stays shuts the face, and limits the growth by assumption. A lack of deposition by the precursor alone, or a window's upper end, is therefore no sign that it's stable. In the other limit, if its carbon can also become graphite with no barrier, which may be too easy, the precursor alone first goes on depositing at 475 °C in rev-vdW-DF2. Only bare C atoms and chains become graphite, so any other fragments can jam the face, and delay that by over 100 K. ", "rev-vdW-DF2": 50.0, "r²SCAN+rVV10": 50.0, "optB88-vdW": 0.0, "RPBE": 0.0}, {"member": "tetragonal MoSi₂(112)", "note": "With shared crowding, 0 K. At 400 °C rev-vdW-DF2 favours solid C after Mo(C6H6)2, by 0.57 eV an atom. The model keeps such atoms on top, for another dose to remove, so a real film may be less pure, or that solid. Any metal from the precursor by itself grows at this compound face's rates, though it would soon cover the face, so such growth may be false. The precursor's carbon has no sink in the model's main runs, so any that stays shuts the face, and limits the growth by assumption. A lack of deposition by the precursor alone, or a window's upper end, is therefore no sign that it's stable. In the other limit, if its carbon can also become graphite with no barrier, which may be too easy, the precursor alone still stops up to 650 °C in rev-vdW-DF2. Other residues, or fragments that don't reach bare C, can still shut the face, so that is no sign of stability either. Near or below the simulated amounts of Si*, DFT's layers rebuild the face or react, so their saturation is unsure, and a real face may go on reacting.", "rev-vdW-DF2": 50.0, "r²SCAN+rVV10": 25.0, "optB88-vdW": 50.0, "RPBE": 0.0}], "agreement": {"margin": 25.0, "all methods but RPBE": {"on_each_member's_sign": {"agree": 0, "disagree": 0, "too_close_to_tell": 5}, "on_each_pair's_order": {"agree": 0, "disagree": 0, "too_close_to_tell": 10}}, "all methods": {"on_each_member's_sign": {"agree": 0, "disagree": 0, "too_close_to_tell": 5}, "on_each_pair's_order": {"agree": 0, "disagree": 0, "too_close_to_tell": 10}}, "r²SCAN+rVV10 against rev-vdW-DF2": {"on_each_member's_sign": {"agree": 1, "disagree": 0, "too_close_to_tell": 4}, "on_each_pair's_order": {"agree": 3, "disagree": 0, "too_close_to_tell": 7}, "mean_difference": -5.0, "mean_absolute_difference_as_percent_of_the_mean_size": null, "mean_absolute_difference_in_changes_between_members_as_percent_of_their_mean_size": 33.3}, "optB88-vdW against rev-vdW-DF2": {"on_each_member's_sign": {"agree": 1, "disagree": 0, "too_close_to_tell": 4}, "on_each_pair's_order": {"agree": 3, "disagree": 0, "too_close_to_tell": 7}, "mean_difference": -10.0, "mean_absolute_difference_as_percent_of_the_mean_size": null, "mean_absolute_difference_in_changes_between_members_as_percent_of_their_mean_size": 66.7}, "RPBE against rev-vdW-DF2": {"on_each_member's_sign": {"agree": 0, "disagree": 0, "too_close_to_tell": 5}, "on_each_pair's_order": {"agree": 0, "disagree": 0, "too_close_to_tell": 10}, "mean_difference": -20.0, "mean_absolute_difference_as_percent_of_the_mean_size": null, "mean_absolute_difference_in_changes_between_members_as_percent_of_their_mean_size": 100.0}}}]}